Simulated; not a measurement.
{"series": "The 180° wall on (21-30), an IDB* with a kink every 2½ cells, whose step moves those kinks, in AlN, on its own relaxed lattice, with a defect at (0.667, 0.333, 0) of the non-polar parent's cell, in a supercell of 324 sites", "what_changes": "the defect", "about": "These values are gathered from the members' own records, and the series may have further members that aren't given here. A pair of members is compared in the methods that have both. The methods disagree on it if two put it in opposite orders, each by more than any stated margin, and it's otherwise too close to tell if one is within that margin. Signs are counted likewise. A percentage is null where the mean size is within the margin. Agreement between methods doesn't show that they're right.", "quantities": [{"quantity": "the defect's binding energy to the wall, in eV", "methods_and_checks": ["Plane-wave PAW DFT at 0 K in the DFT code. The structures are r²SCAN+rVV10's, and the other methods are single points on those, scaled to their own lattices. No measured binding energy was found. In cells of 1.5 to 2.25 times the area, those of 54 cases in wurtzites changed on average by 7% of their mean size (one more took another form), three in PbTiO₃ by 27% and nine in HfO₂ by 23%."], "members": [{"member": "C in place of N, with a charge of −1", "r²SCAN+rVV10": 0.016, "r²SCAN": 0.015, "PBEsol": 0.01, "LDA": 0.012, "HSE06": 0.012}, {"member": "O in place of N, with a charge of +1", "r²SCAN+rVV10": 0.143, "r²SCAN": 0.142, "PBEsol": 0.138, "LDA": 0.14, "HSE06": 0.146}, {"member": "a proton bound to N, with a charge of +1", "r²SCAN+rVV10": 0.553, "r²SCAN": 0.525, "PBEsol": 0.551, "LDA": 0.575, "HSE06": 0.541}, {"member": "a vacancy of N, with a charge of +1", "r²SCAN+rVV10": 0.236, "r²SCAN": 0.229, "PBEsol": 0.213, "LDA": 0.222, "HSE06": 0.222}, {"member": "a vacancy of N, with a charge of +3", "r²SCAN+rVV10": 0.521, "r²SCAN": 0.5, "PBEsol": 0.499, "LDA": 0.517, "HSE06": 0.501}], "agreement": {"margin": 0.02, "all methods": {"on_each_member's_sign": {"agree": 4, "disagree": 0, "too_close_to_tell": 1}, "on_each_pair's_order": {"agree": 10, "disagree": 0}}, "r²SCAN against r²SCAN+rVV10": {"on_each_member's_sign": {"agree": 4, "disagree": 0, "too_close_to_tell": 1}, "on_each_pair's_order": {"agree": 10, "disagree": 0}, "mean_difference": -0.0116, "mean_absolute_difference_as_percent_of_the_mean_size": 3.9, "mean_absolute_difference_in_changes_between_members_as_percent_of_their_mean_size": 5.1}, "PBEsol against r²SCAN+rVV10": {"on_each_member's_sign": {"agree": 4, "disagree": 0, "too_close_to_tell": 1}, "on_each_pair's_order": {"agree": 10, "disagree": 0}, "mean_difference": -0.0116, "mean_absolute_difference_as_percent_of_the_mean_size": 3.9, "mean_absolute_difference_in_changes_between_members_as_percent_of_their_mean_size": 4.1}, "LDA against r²SCAN+rVV10": {"on_each_member's_sign": {"agree": 4, "disagree": 0, "too_close_to_tell": 1}, "on_each_pair's_order": {"agree": 10, "disagree": 0}, "mean_difference": -0.0006, "mean_absolute_difference_as_percent_of_the_mean_size": 3.2, "mean_absolute_difference_in_changes_between_members_as_percent_of_their_mean_size": 5.0}, "HSE06 against r²SCAN+rVV10": {"on_each_member's_sign": {"agree": 4, "disagree": 0, "too_close_to_tell": 1}, "on_each_pair's_order": {"agree": 10, "disagree": 0}, "mean_difference": -0.0094, "mean_absolute_difference_as_percent_of_the_mean_size": 3.6, "mean_absolute_difference_in_changes_between_members_as_percent_of_their_mean_size": 3.9}}}, {"quantity": "the barrier of the step through the defect, as the mean of its two directions, less the clean wall's, in eV", "methods_and_checks": ["Plane-wave PAW DFT at 0 K in the DFT code. The structures are r²SCAN+rVV10's, and the other methods are single points on those, scaled to their own lattices. These barriers are for a periodic cell, and none has been checked against a measurement. In AlN eight defects' effects on one changed by 100% of their mean size, on average, in a cell of twice the area."], "members": [{"member": "C in place of N, with a charge of −1", "r²SCAN+rVV10": -0.43, "r²SCAN": -0.415, "PBEsol": -0.412, "LDA": -0.427, "HSE06": -0.413}, {"member": "O in place of N, with a charge of +1", "r²SCAN+rVV10": -0.411, "r²SCAN": -0.393, "PBEsol": -0.391, "LDA": -0.408, "HSE06": -0.395}, {"member": "a proton bound to N, with a charge of +1", "note": "Band 2 has more humps than its images resolve, so a lower form or path may have been missed. Band 3 has more humps than its images resolve, so a lower form or path may have been missed.", "r²SCAN+rVV10": -0.532, "r²SCAN": -0.526, "PBEsol": -0.499, "LDA": -0.522, "HSE06": -0.519}, {"member": "a vacancy of N, with a charge of +1", "r²SCAN+rVV10": -0.615, "r²SCAN": -0.59, "PBEsol": -0.602, "LDA": -0.638, "HSE06": -0.606}, {"member": "a vacancy of N, with a charge of +3", "r²SCAN+rVV10": -1.246, "r²SCAN": -1.224, "PBEsol": -1.168, "LDA": -1.209, "HSE06": -1.208}], "agreement": {"margin": 0.02, "all methods": {"on_each_member's_sign": {"agree": 5, "disagree": 0}, "on_each_pair's_order": {"agree": 9, "disagree": 0, "too_close_to_tell": 1}}, "r²SCAN against r²SCAN+rVV10": {"on_each_member's_sign": {"agree": 5, "disagree": 0}, "on_each_pair's_order": {"agree": 9, "disagree": 0, "too_close_to_tell": 1}, "mean_difference": 0.0172, "mean_absolute_difference_as_percent_of_the_mean_size": 2.7, "mean_absolute_difference_in_changes_between_members_as_percent_of_their_mean_size": 2.4}, "PBEsol against r²SCAN+rVV10": {"on_each_member's_sign": {"agree": 5, "disagree": 0}, "on_each_pair's_order": {"agree": 9, "disagree": 0, "too_close_to_tell": 1}, "mean_difference": 0.0324, "mean_absolute_difference_as_percent_of_the_mean_size": 5.0, "mean_absolute_difference_in_changes_between_members_as_percent_of_their_mean_size": 7.8}, "LDA against r²SCAN+rVV10": {"on_each_member's_sign": {"agree": 5, "disagree": 0}, "on_each_pair's_order": {"agree": 9, "disagree": 0, "too_close_to_tell": 1}, "mean_difference": 0.006, "mean_absolute_difference_as_percent_of_the_mean_size": 2.4, "mean_absolute_difference_in_changes_between_members_as_percent_of_their_mean_size": 6.8}, "HSE06 against r²SCAN+rVV10": {"on_each_member's_sign": {"agree": 5, "disagree": 0}, "on_each_pair's_order": {"agree": 9, "disagree": 0, "too_close_to_tell": 1}, "mean_difference": 0.0186, "mean_absolute_difference_as_percent_of_the_mean_size": 2.9, "mean_absolute_difference_in_changes_between_members_as_percent_of_their_mean_size": 3.3}}}, {"quantity": "the highest climb to pass the defect, in the harder direction, less the clean wall's barrier, in eV", "methods_and_checks": ["Plane-wave PAW DFT at 0 K in the DFT code. The structures are r²SCAN+rVV10's, and the other methods are single points on those, scaled to their own lattices. These barriers are for a periodic cell, and none has been checked against a measurement. In AlN eight defects' effects on one changed by 100% of their mean size, on average, in a cell of twice the area."], "members": [{"member": "C in place of N, with a charge of −1", "r²SCAN+rVV10": 0.031, "r²SCAN": 0.034, "PBEsol": 0.025, "LDA": 0.023, "HSE06": 0.032}, {"member": "O in place of N, with a charge of +1", "r²SCAN+rVV10": 0.158, "r²SCAN": 0.158, "PBEsol": 0.151, "LDA": 0.152, "HSE06": 0.159}, {"member": "a proton bound to N, with a charge of +1", "note": "Band 2 has more humps than its images resolve, so a lower form or path may have been missed. Band 3 has more humps than its images resolve, so a lower form or path may have been missed.", "r²SCAN+rVV10": 0.62, "r²SCAN": 0.592, "PBEsol": 0.61, "LDA": 0.633, "HSE06": 0.603}, {"member": "a vacancy of N, with a charge of +1", "r²SCAN+rVV10": 0.236, "r²SCAN": 0.229, "PBEsol": 0.213, "LDA": 0.222, "HSE06": 0.222}, {"member": "a vacancy of N, with a charge of +3", "r²SCAN+rVV10": 0.902, "r²SCAN": 0.895, "PBEsol": 0.829, "LDA": 0.856, "HSE06": 0.908}], "agreement": {"margin": 0.02, "all methods": {"on_each_member's_sign": {"agree": 5, "disagree": 0}, "on_each_pair's_order": {"agree": 10, "disagree": 0}}, "r²SCAN against r²SCAN+rVV10": {"on_each_member's_sign": {"agree": 5, "disagree": 0}, "on_each_pair's_order": {"agree": 10, "disagree": 0}, "mean_difference": -0.0078, "mean_absolute_difference_as_percent_of_the_mean_size": 2.3, "mean_absolute_difference_in_changes_between_members_as_percent_of_their_mean_size": 3.1}, "PBEsol against r²SCAN+rVV10": {"on_each_member's_sign": {"agree": 5, "disagree": 0}, "on_each_pair's_order": {"agree": 10, "disagree": 0}, "mean_difference": -0.0238, "mean_absolute_difference_as_percent_of_the_mean_size": 6.1, "mean_absolute_difference_in_changes_between_members_as_percent_of_their_mean_size": 6.8}, "LDA against r²SCAN+rVV10": {"on_each_member's_sign": {"agree": 5, "disagree": 0}, "on_each_pair's_order": {"agree": 10, "disagree": 0}, "mean_difference": -0.0122, "mean_absolute_difference_as_percent_of_the_mean_size": 4.5, "mean_absolute_difference_in_changes_between_members_as_percent_of_their_mean_size": 5.7}, "HSE06 against r²SCAN+rVV10": {"on_each_member's_sign": {"agree": 5, "disagree": 0}, "on_each_pair's_order": {"agree": 10, "disagree": 0}, "mean_difference": -0.0046, "mean_absolute_difference_as_percent_of_the_mean_size": 2.0, "mean_absolute_difference_in_changes_between_members_as_percent_of_their_mean_size": 2.8}}}]}